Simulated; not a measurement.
{"series": "Ordered monolayers: R = undecyl; bare monoclinic HfO₂(001); 3.79 molecules per nm²", "what_changes": "the head", "about": "These values are gathered from the members' own records, and the series may have further members that aren't given here. A pair of members is compared in the methods that have both. The methods disagree on it if two put it in opposite orders, each by more than any stated margin, and it's otherwise too close to tell if one is within that margin. Signs are counted likewise. A percentage is null where the mean size is within the margin. Agreement between methods doesn't show that they're right.", "quantities": [{"quantity": "the energy of the equation, per molecule, in eV", "methods_and_checks": ["Plane-wave PAW DFT in VASP 6.6.1, at 0 K with no vibrations. rev-vdW-DF2 relaxed the structures, and r²SCAN+rVV10, optB88-vdW and BEEF-vdW are single points on those. These calculations missed our marks against measured monolayers, as their changes of work function are off by 69 to 87%, mostly too negative, and their energies are unchecked. A second, harder search of 55 random layers found a packing over 0.1 eV lower for 3 of them, by up to 0.3 eV (16%). It moved their changes of work function, which depend strongly on the packing, by about 0.14 eV (12%) on average, and by up to 1.6 eV."], "members": [{"member": "R–COOH → RCOO* + H*", "note": "One of the face's O has moved by 0.8 Å under the layer, and the values include that change of the face.", "rev-vdW-DF2": -3.18, "r²SCAN+rVV10": -3.45, "optB88-vdW": -3.69, "BEEF-vdW": -2.42}, {"member": "R–PO(OH)₂ → RPO₃H* + H*", "note": "One of the face's O has moved by 0.8 Å under the layer, and the values include that change of the face.", "rev-vdW-DF2": -4.19, "r²SCAN+rVV10": -4.57, "optB88-vdW": -4.72, "BEEF-vdW": -3.22}, {"member": "R–SH → RS* + H*", "rev-vdW-DF2": -2.31, "r²SCAN+rVV10": -2.58, "optB88-vdW": -2.74, "BEEF-vdW": -1.59}], "agreement": {"margin": 0.1, "all methods": {"on_each_member's_sign": {"agree": 3, "disagree": 0}, "on_each_pair's_order": {"agree": 3, "disagree": 0}}, "r²SCAN+rVV10 against rev-vdW-DF2": {"on_each_member's_sign": {"agree": 3, "disagree": 0}, "on_each_pair's_order": {"agree": 3, "disagree": 0}, "mean_difference": -0.307, "mean_absolute_difference_as_percent_of_the_mean_size": 9.5, "mean_absolute_difference_in_changes_between_members_as_percent_of_their_mean_size": 5.9}, "optB88-vdW against rev-vdW-DF2": {"on_each_member's_sign": {"agree": 3, "disagree": 0}, "on_each_pair's_order": {"agree": 3, "disagree": 0}, "mean_difference": -0.49, "mean_absolute_difference_as_percent_of_the_mean_size": 15.2, "mean_absolute_difference_in_changes_between_members_as_percent_of_their_mean_size": 5.3}, "BEEF-vdW against rev-vdW-DF2": {"on_each_member's_sign": {"agree": 3, "disagree": 0}, "on_each_pair's_order": {"agree": 3, "disagree": 0}, "mean_difference": 0.817, "mean_absolute_difference_as_percent_of_the_mean_size": 25.3, "mean_absolute_difference_in_changes_between_members_as_percent_of_their_mean_size": 13.3}}}, {"quantity": "the change of work function, in eV", "methods_and_checks": ["Plane-wave PAW DFT in VASP 6.6.1, at 0 K with no vibrations. rev-vdW-DF2 relaxed the structures, and r²SCAN+rVV10, optB88-vdW and BEEF-vdW are single points on those. These calculations missed our marks against measured monolayers, as their changes of work function are off by 69 to 87%, mostly too negative, and their energies are unchecked. A second, harder search of 55 random layers found a packing over 0.1 eV lower for 3 of them, by up to 0.3 eV (16%). It moved their changes of work function, which depend strongly on the packing, by about 0.14 eV (12%) on average, and by up to 1.6 eV."], "members": [{"member": "R–COOH → RCOO* + H*", "note": "One of the face's O has moved by 0.8 Å under the layer, and the values include that change of the face.", "rev-vdW-DF2": -2.06, "r²SCAN+rVV10": -2.11, "optB88-vdW": -2.07, "BEEF-vdW": -2.02}, {"member": "R–PO(OH)₂ → RPO₃H* + H*", "note": "One of the face's O has moved by 0.8 Å under the layer, and the values include that change of the face.", "rev-vdW-DF2": -1.81, "r²SCAN+rVV10": -1.83, "optB88-vdW": -1.82, "BEEF-vdW": -1.77}, {"member": "R–SH → RS* + H*", "rev-vdW-DF2": -1.6, "r²SCAN+rVV10": -1.58, "optB88-vdW": -1.6, "BEEF-vdW": -1.54}], "agreement": {"margin": 0.3, "all methods": {"on_each_member's_sign": {"agree": 3, "disagree": 0}, "on_each_pair's_order": {"agree": 1, "disagree": 0, "too_close_to_tell": 2}}, "r²SCAN+rVV10 against rev-vdW-DF2": {"on_each_member's_sign": {"agree": 3, "disagree": 0}, "on_each_pair's_order": {"agree": 1, "disagree": 0, "too_close_to_tell": 2}, "mean_difference": -0.0167, "mean_absolute_difference_as_percent_of_the_mean_size": 1.6, "mean_absolute_difference_in_changes_between_members_as_percent_of_their_mean_size": 15.2}, "optB88-vdW against rev-vdW-DF2": {"on_each_member's_sign": {"agree": 3, "disagree": 0}, "on_each_pair's_order": {"agree": 1, "disagree": 0, "too_close_to_tell": 2}, "mean_difference": -0.00667, "mean_absolute_difference_as_percent_of_the_mean_size": 0.4, "mean_absolute_difference_in_changes_between_members_as_percent_of_their_mean_size": 2.2}, "BEEF-vdW against rev-vdW-DF2": {"on_each_member's_sign": {"agree": 3, "disagree": 0}, "on_each_pair's_order": {"agree": 1, "disagree": 0, "too_close_to_tell": 2}, "mean_difference": 0.0467, "mean_absolute_difference_as_percent_of_the_mean_size": 2.6, "mean_absolute_difference_in_changes_between_members_as_percent_of_their_mean_size": 4.3}}}]}